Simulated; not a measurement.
{"formula": "CaLa2Cu3", "space_group": "P4/mmm", "property": "plasma frequency and Fermi velocity", "method": {"name": "r²SCAN", "program": "The DFT code and BoltzTraP2 26.3.1", "known_error": "In our tests on 28 metals, its plasma frequencies missed the measured ones by 13% in the median and were mostly too high, most of all in the magnets Fe and FeSn, at 1.7 and 2.6 times the measured."}, "notes": ["BoltzTraP2 interpolated the bands from 355 irreducible k-points. The sums over the Fermi surface are at 300 K, without spin–orbit coupling. The plasma frequency is Drude's, unscreened. All electrons are taken to have one mean free path λ, which isn't calculated. Correlations that make electrons heavier are left out."], "structure": {"cell": {"a": 3.604, "c": 10.907}, "sites": [["Ca", "1a", 0, 0, 0], ["La", "2g", 0, 0, 0.3297], ["Cu", "1d", 0.5, 0.5, 0.5], ["Cu", "2h", 0.5, 0.5, 0.1701]], "relaxed_in": "r²SCAN", "starting_structure": "a guess, made by putting other elements into a known structure and scaling its cell"}, "values": {"plasma_frequency_eV": 4.48, "rms_fermi_velocity_1e5_m_per_s": 4.93, "resistivity_times_mean_free_path_1e-16_ohm_m2": 12.5, "lowest_plasma_frequency_eV": 3.58, "highest_plasma_frequency_eV": 4.87, "resistivity_times_mean_free_path_along_best_axis_1e-16_ohm_m2": 10.9, "resistivity_times_mean_free_path_along_worst_axis_1e-16_ohm_m2": 17.9}, "ground_state": {"method": "r²SCAN", "program": "dft", "energy_above_hull_meV_per_atom": 73, "magnetic_order": "none"}, "notes_on_the_results": {"notes": ["The plasma frequency is 4.87 eV in the ab plane and 3.58 along c, with a root mean square of 4.48. On their own k-mesh, these sums have 0.75 states per eV and atom at the Fermi level.", "The resistivity times λ is 10.9 × 10⁻¹⁶ Ω m² in the ab plane and 17.9 along c, with a harmonic mean of 12.5."]}, "run_times": {"this_property": ["r²SCAN single point with band energies, 2 runs (6 atoms, 324 k-points): 11 s (bands at 60 k-points) and 11 s (bands at 140 k-points) on 4 vCPUs (AMD EPYC).", "r²SCAN single point with band energies, 3 runs (6 atoms, 324 k-points): from 9 s to 11 s (both of those: bands at 320 k-points) on 16 vCPUs (AMD EPYC), summing to 30 s.", "BoltzTraP2, band interpolation and Boltzmann transport, 3 runs (6 atoms, 5 bands): from 5 s (60 irreducible k-points) to 7 s (355 irreducible k-points) on 4 vCPUs (AMD EPYC), summing to 18 s.", "Together these used 11 vCPU-minutes."]}}